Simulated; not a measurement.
{"formula": "CdGaSbSe", "space_group": "R3m", "property": "Seebeck coefficient against doping and temperature", "of": {"carriers": "holes"}, "method": {"name": "Boltzmann equation at a constant relaxation time, on r²SCAN's bands with spin–orbit coupling and without rVV10", "program": "The DFT code and BoltzTraP2 26.3.1", "known_error": "In our tests on 18 doped crystals with gaps under 1 eV in r²SCAN, it missed 76 measured coefficients by 24 μV/K in the median, and nine in ten by under 100."}, "notes": ["BoltzTraP2 interpolated the bands from 157 k-points that symmetry leaves distinct, and misses further points near the edges by about 1 meV.", "Each mass is that of one parabolic band with as many holes and the same conductivity or Seebeck coefficient. Those are of the holes alone, and count the undoped crystal's own among them.", "The values without an axis are for grains of all orientations side by side.", "While one sign of carrier conducts, the coefficient depends on how the relaxation time changes with energy, and not on its length. The second set of values has scattering in proportion to the density of states, which in doped crystals missed measurements by more, nearly always falling short, and sometimes had the wrong sign.", "Doping only moves the Fermi level in the static crystal's bands, which is crude at 10²¹ per cm³. Phonon drag and polarons are left out, and whether the crystal can be so doped or so heated isn't calculated.", "The remaining notes are on the crystal's structure and ground state.", "Without spin–orbit coupling, a narrow gap in r²SCAN+rVV10 of a compound of Sb, Te, Hg or Tl can be too wide as well as too narrow.", "With spin–orbit coupling a gap in r²SCAN+rVV10 is usually too narrow, so it needn't be nearer the real one than the gap without."], "caution": "Some of these results are doubtful; see the notes after them.", "values": {"net_doping_per_cm3": [1e+18, 1e+19, 1e+20, 1e+21], "seebeck_coefficient_microvolt_per_K": {"300 K": [303, 138, 61, null], "600 K": [419, 246, 117, null], "900 K": [128, 316, 168, null]}, "seebeck_coefficient_with_scattering_by_density_of_states_microvolt_per_K": {"300 K": [225, 64, 2, null], "600 K": [255, 146, 26, null], "900 K": [-244, 140, 61, null]}, "seebeck_coefficient_by_axis_microvolt_per_K": {"a": {"300 K": [302, 137, 61, null], "600 K": [422, 244, 116, null], "900 K": [215, 318, 166, null]}, "c": {"300 K": [334, 164, 66, null], "600 K": [364, 272, 131, null], "900 K": [-294, 277, 186, null]}}, "conductivity_over_relaxation_time_1e18_per_ohm_m_s": {"300 K": [0.17, 1.4, 7.3, null], "600 K": [0.11, 1.0, 6.8, null], "900 K": [0.17, 0.78, 6.2, null]}, "conductivity_over_relaxation_time_by_axis_1e18_per_ohm_m_s": {"a": {"300 K": [0.25, 2.0, 10, null], "600 K": [0.16, 1.4, 9.7, null], "900 K": [0.21, 1.1, 8.8, null]}, "c": {"300 K": [0.015, 0.15, 1.0, null], "600 K": [0.014, 0.12, 0.98, null], "900 K": [0.085, 0.11, 0.92, null]}}, "undoped_seebeck_coefficient_microvolt_per_K": {"300 K": -288, "600 K": -194, "900 K": -150}, "undoped_seebeck_coefficient_with_scattering_by_density_of_states_microvolt_per_K": {"300 K": -691, "600 K": -370, "900 K": -254}, "undoped_seebeck_coefficient_by_axis_microvolt_per_K": {"a": {"300 K": -139, "600 K": -100, "900 K": -71}, "c": {"300 K": -788, "600 K": -452, "900 K": -342}}, "undoped_conductivity_over_relaxation_time_1e18_per_ohm_m_s": {"300 K": 0.00013, "600 K": 0.025, "900 K": 0.19}, "undoped_conductivity_over_relaxation_time_by_axis_1e18_per_ohm_m_s": {"a": {"300 K": 0.00015, "600 K": 0.028, "900 K": 0.2}, "c": {"300 K": 8.8e-05, "600 K": 0.02, "900 K": 0.17}}, "undoped_carriers_of_each_sign_per_cm3": {"300 K": 210000000000000.0, "600 K": 5.7e+16, "900 K": 5.4e+17}, "fermi_level_below_the_valence_band_top_eV": {"300 K": [-0.02, 0.05, 0.19, null], "600 K": [-0.13, 0.0, 0.17, null], "900 K": [-0.25, -0.08, 0.13, null]}, "conductivity_mass_in_electron_masses": {"300 K": [0.17, 0.21, 0.39, null], "600 K": [0.26, 0.28, 0.41, null], "900 K": [0.35, 0.36, 0.46, null]}, "seebeck_mass_in_electron_masses": {"300 K": [0.22, 0.25, 0.45, null], "600 K": [0.31, 0.33, 0.47, null], "900 K": [0.4, 0.42, 0.52, null]}, "highest_power_factor_over_relaxation_time_1e10_W_per_m_K2_s": {"300 K": 2.8, "600 K": 9.8, "900 K": 20}, "doping_at_that_power_factor_per_cm3": {"300 K": 1e+20, "600 K": 2e+20, "900 K": 5e+20}, "seebeck_coefficient_at_that_power_factor_microvolt_per_K": {"300 K": 54, "600 K": 89, "900 K": 97}, "with_a_coefficient_of_at_least_100_microvolt_per_K": {"highest_power_factor_over_relaxation_time_1e10_W_per_m_K2_s": {"300 K": 2.6, "600 K": 9.7, "900 K": 20}, "doping_at_that_power_factor_per_cm3": {"300 K": 1e+19, "600 K": 2e+20, "900 K": 4e+20}, "seebeck_coefficient_at_that_power_factor_microvolt_per_K": {"300 K": 138, "600 K": 100, "900 K": 101}}, "gap_of_these_bands_eV": 0.44}, "structure": {"cell": {"a": 4.305, "c": 21.238}, "sites": [["Cd", "3a", 0, 0, 0], ["Ga", "3a", 0, 0, 0.4956], ["Sb", "3a", 0, 0, 0.8692], ["Se", "3a", 0, 0, 0.3799]], "relaxed_in": "r²SCAN+rVV10", "starting_structure": "a guess, made by putting other elements into a structure that a learned potential had relaxed, and scaling its cell"}, "ground_state": {"method": "r²SCAN+rVV10", "program": "dft", "energy_above_hull_meV_per_atom": 13, "magnetic_order": "none"}, "notes_on_the_results": {"notes": ["The undoped crystal's own electrons and holes change the coefficient by 10 μV/K or more up to 10¹⁸ per cm³ at 600 K and up to 10¹⁸ at 900 K, and the second set's often at heavier doping and lower temperature too. Those values hang on the gap, and on giving electrons and holes the same relaxation time. r²SCAN usually makes a gap too narrow. HSE06 gives these bands a gap of 0.74 eV.", "The bands have a gap of 0.44 eV, against a gap of 0.64 eV without spin–orbit coupling.", "Within 0.3 eV of their top, the valence bands have maxima at Γ (one valley) and at Γ (one valley, 0.29 eV lower).", "The undoped values hang on the gap, and the coefficient above all on the assumption that electrons and holes have the same relaxation time. At 300 and 600 K they hold only for a perfect crystal, since a real one's defects can outnumber so few carriers.", "A null Seebeck coefficient at one doping is where the Fermi level would lie over 0.5 eV beyond the gap, which wasn't calculated.", "The highest power factor is sought among the dopings of 10¹⁷ to 10²¹ per cm³ that give the coefficient the carriers' own sign, and leave the Fermi level within 0.5 eV of the gap. At 300, 600 and 900 K its coefficient is under 100 μV/K in size, so the carriers' own conduction of heat would leave a poor thermoelectric."]}, "run_times": {"this_property": ["r²SCAN single point, 2 runs (4 atoms): 6 s (108 k-points) and 8 s (392 k-points) on 4 vCPUs (AMD EPYC).", "r²SCAN single point with band energies, 4 runs (4 atoms, 196 k-points): from 7 s (bands at 21 k-points) to 24 s (bands at 150 k-points) on 4 vCPUs (AMD EPYC), summing to 47 s.", "r²SCAN+SOC single point with band energies, 3 runs (4 atoms, 196 k-points): from 21 s (bands at 29 k-points) to 27 s (bands at 46 k-points) on 4 vCPUs (AMD EPYC), summing to 75 s.", "r²SCAN+SOC single point with band energies (4 atoms, 196 k-points, bands at 62 k-points): 12 s on 16 vCPUs (AMD EPYC).", "BoltzTraP2, band interpolation and Boltzmann transport (4 atoms, 10 bands, 157 irreducible k-points): 12 s on 4 vCPUs (Intel Xeon).", "BoltzTraP2, band interpolation and search for valleys (4 atoms, 10 bands, 157 irreducible k-points): 11 s on 4 vCPUs (Intel Xeon).", "Together these used 14 vCPU-minutes."]}}